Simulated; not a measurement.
{"formula": "BiNbF10", "space_group": "P-1", "property": "Bader charges", "method": {"name": "r²SCAN+rVV10, with Bader's analysis of the density", "program": "our DFT code", "known_error": "In our tests on over 100 crystals, our DFT code's and VASP's mean charges of an element differed by 0.01 e in the median, and by about 0.3 e at most, in perchlorates, where our DFT code's match a calculation with all the electrons."}, "notes": ["Sites are numbered by element in the order of the structure's list, and are given only where an element's atoms differ by 0.05 e or more.", "A Bader charge is not an oxidation state: in a salt it's usually smaller, and in an alloy it also counts how the atoms share the space.", "Our own script averages the atoms' charges, and gives any maximum of the density on a bond between two like atoms of a non-metal or metalloid to those atoms.", "The values leave out spin–orbit coupling.", "The remaining notes are on the crystal's structure and ground state.", "The gap of a halide in r²SCAN+rVV10 is typically 25 to 35% too narrow, by our tests."], "caution": "The crystal's structure or ground state is in some doubt; see the notes after the results.", "structure": {"cell": {"a": 5.659, "b": 7.406, "c": 9.037, "alpha": 85.27, "beta": 71.77, "gamma": 79.63}, "sites": [["Bi", "2i", 0.0192, 0.2823, 0.3259], ["Nb", "2i", 0.3309, 0.1264, 0.7839], ["F", "2i", 0.0265, 0.2774, 0.8301], ["F", "2i", 0.0719, 0.8181, 0.4595], ["F", "2i", 0.136, 0.3265, 0.0988], ["F", "2i", 0.1503, 0.9262, 0.7245], ["F", "2i", 0.2998, 0.5485, 0.6529], ["F", "2i", 0.2164, 0.4535, 0.3689], ["F", "2i", 0.3449, 0.0781, 0.2814], ["F", "2i", 0.2742, 0.9777, 0.9635], ["F", "2i", 0.4215, 0.165, 0.5698], ["F", "2i", 0.5242, 0.2721, 0.8283]], "relaxed_in": "r²SCAN+rVV10", "starting_structure": "a guess, made by putting other elements into another crystal's structure, and relaxing or resizing it with learned potentials"}, "values": {"mean_charges_e": {"Bi": 3.02, "Nb": 3.13, "F": -0.62}, "charges_of_unlike_sites_e": {"F1": -0.58, "F2": -0.59, "F3": -0.6, "F4": -0.7, "F5": -0.6, "F6": -0.6, "F7": -0.7, "F8": -0.62, "F9": -0.61, "F10": -0.56}, "mean_basin_volumes_Å3": {"Bi": 11.7, "Nb": 8.8, "F": 14.7}}, "ground_state": {"method": "r²SCAN+rVV10", "program": "our DFT code", "energy_above_hull_meV_per_atom": 10, "magnetic_order": "none"}, "notes_on_the_results": {"notes": ["The basins leave out 5% of the cell, where the density is under 0.001 electrons per bohr³.", "The remaining notes are on the crystal's structure and ground state.", "The crystal's relaxation moved far from the starting structure."]}, "run_times": {"this_property": ["Our DFT code, r²SCAN+rVV10 single point with Bader charges (24 atoms, 112 k-points): 26 s on 16 vCPUs (AMD EPYC)."]}}